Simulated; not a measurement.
{"material": "Fm-3m ThP(100) on P6₃/mmc Li₃As(10-11)", "family": "metals on semiconductors and insulators", "design": {"substrate": "Li3As", "film": "ThP", "fit": 1}, "method": "One abrupt interface between two stoichiometric slabs in vacuum, at 0 K, with the film strained to the substrate. Indices are on the axes of each space group's standard setting. Each crystal was relaxed beforehand in r²SCAN+rVV10 in VASP. The learned potential PET-MAD ranked its faces and endings, and with D3 chose the arrangement, and but for magnetic metals and some other magnets set the film's thinning and inner displacements and each slab's far face, which DFT holds as they are. r²SCAN+rVV10 in our DFT code (PAW, 480 eV, dipole correction) relaxed up to 6 Å on each side of the interface, and the same atoms of each slab alone, for up to three pairs of endings. The values are those of the pair with the highest work of separation less the cost of its two cuts, which is the potential's less what the bare slabs gain in DFT. Band edges are those of the unstrained bulk crystals in HSE06, plus any spin–orbit shift from r²SCAN in VASP, lined up by the atoms' potentials in each slab's middle, and followed to the interface along any field there.", "check_against_measurements": {"summary": "The barriers were compared with published measurements on 249 pairs, whatever face was measured and with a pair's two barriers related by its measured gap, and were 0.45 eV off for electrons and 0.53 for holes (root mean square), with the largest misses on wide gaps. Their differences between two substrates under one metal beat predicting none, though for electrons only narrowly without the gaps of over 5 eV, but those between two metals on one substrate didn't: they were 0.44 eV off against 0.38, though 70% of those measured at 0.2 eV or more had the right sign. The works were compared with those of 62 pairs, mostly from liquid drops on ceramics or glass and then raised by 28% (the median by which the solid metals' calculated surface energies exceed their liquids' measured surface tensions), and were 0.76 J/m² too high on average, most of all on nitrides, SiC and diamond, and their differences were worse than predicting none (1.04 against 0.54 J/m²). The dipole is unchecked. Where two metals' barriers were calculated to differ by 0.65 eV or more, the measured difference was typically a third of that, so a ranking of metals is the calculation's, and may not hold in real contacts. The 25 electron barriers that were calculated at 0.6 eV or less, with 1.5 eV or more for holes, were 0.5 eV too low on average. About a fifth of the library was added after this comparison: most of its magnets, ordered alloys and semimetals, every crystal of over 24 atoms, and those with Pr, Nd or a noble gas. Eleven electron barriers with those metals, seven of them Cr's, were then 0.77 eV off, or 0.43 without Cr on BN, which was 2.2 eV too low. Three more were stopped unfinished.", "properties": {"electron barrier": {"bar": "missed, with an error in a change of substrate of 0.63 eV, against a bar of 0.40 and 1.31 for predicting no change", "least_change_taken_as_resolved": "0.65 eV"}, "hole barrier": {"bar": "missed, with an error in a change of substrate of 0.80 eV, against a bar of 0.40 and 1.71 for predicting no change", "least_change_taken_as_resolved": "0.8 eV"}}, "failed": {"a barrier's change between two metals on one substrate": "an error of 0.44 eV, against a bar of 0.40 and 0.38 for predicting no change", "work of separation": "an error in a change of 1.04 J/m², against a bar of 0.45 and 0.54 for predicting no change"}}, "known_limit": "Against measurements of liquid metals on crystals with a gap, this method's works of separation did worse than predicting no change. They are those of ideal, clean faces, and can be many times the measured ones, above all on diamond, SiC and nitrides.", "warnings": ["Nothing tests how far the two crystals would react in time, or whether this interface could be grown. Other faces, endings or oxygen contents can give very different values."], "caution": "Some of these results are doubtful; see the notes after them.", "substrate": {"formula": "Li3As", "space_group": "P6_3/mmc", "lattice_lengths_A": [4.345, 4.345, 7.748], "face": "(10-11)", "cells_in_the_ending": 1, "outer_planes_before_relaxing": "Li, Li₂ at 0.6 Å, As at 1.1 Å, As at 1.7 Å", "on_the_relaxed_bare_face": "each element's outermost atom lies at a depth of 0.0 Å for Li and 0.9 Å for As", "hse06_gap_eV": 1.08, "r2scan_rvv10_gap_without_spin_orbit_coupling_eV": 0.99, "spin_orbit_coupling_included": true, "bare_ionisation_energy_eV": 3.23, "bare_electron_affinity_eV": 2.15}, "film": {"formula": "ThP", "space_group": "Fm-3m", "lattice_lengths_A": [5.854, 5.854, 5.854], "face": "(100)", "cells_in_the_ending": 1, "outer_planes_before_relaxing": "ThP, ThP at 2.9 Å", "on_the_relaxed_bare_face": "each element's outermost atom lies at a depth of 0.0 Å for P and 0.2 Å for Th", "note": "The lattice lengths are the unstrained crystal's, and the bare levels the strained film's.", "bare_work_function_eV": 2.87}, "fit": "4 cells of ThP(100) on 2 of Li₃As(10-11), with [011] along [1-210], in 74.8 Å² and 144 atoms; the film is strained by +5.0% and +4.0% in the plane and −1.2% along its normal", "values": {"electron_barrier_eV": -0.15, "hole_barrier_eV": 1.23, "work_of_separation_J_per_m2": 1.18, "shortest_distance_across_A": 2.51, "interface_dipole_eV": 0.88}, "standard_errors": {"electron_barrier_eV": 0.2, "hole_barrier_eV": 0.2, "interface_dipole_eV": 0.2}, "definitions": {"electron_barrier_eV": "The substrate's conduction edge less the Fermi level.", "hole_barrier_eV": "The Fermi level less the substrate's valence edge.", "work_of_separation_J_per_m2": "The energy to part the interface into two relaxed slabs, with the film still strained.", "shortest_distance_across_A": "The shortest distance between an atom of the substrate and one of the film.", "interface_dipole_eV": "How far joining raises the film's levels against the substrate's, from where a common vacuum level puts them.", "standard_errors": "Rough allowances for tied endings, a field in a slab, charge in r²SCAN's bands or a semimetal's gap on the k-mesh. They aren't statistical, and leave out the method's own error."}, "search": ["the learned potential PET-MAD, with D3's dispersion, relaxed 30 placings of 3 pairs of endings, and has a work of separation of 1.35 J/m² for this one", "Li₃As ends, before relaxing and in one cell of its face, in Li, Li₂ at 0.6 Å, As at 1.1 Å, As at 1.7 Å", "ThP ends, before relaxing and in one cell of its face, in ThP, ThP at 2.9 Å"], "other_endings": ["in the same DFT with Li₃As ending in Li, Li₂ at 1.1 Å, As at 1.7 Å, As at 2.3 Å, which ranks 0.08 J/m² behind: electron barrier −0.22 eV, hole barrier 1.30 eV, dipole +0.94 eV and work of separation 1.15 J/m², with a bare ionisation energy of 3.24 eV for Li₃As and P–Li nearest across (its joined cell's furthest atom, of Li, moved 2.48 Å; less sure, for charge in r²SCAN's own bands, a negative barrier, a rearranged joined cell and a rearranged bare slab)", "in the same DFT with Li₃As ending in Li, As at 1.1 Å, Li at 1.7 Å, Li at 2.3 Å (the cut goes through a plane of Li₂, and leaves it partly filled, with Li), which ranks 0.32 J/m² behind: electron barrier −0.13 eV, hole barrier 1.21 eV, dipole +0.39 eV and work of separation 0.97 J/m², with a bare ionisation energy of 3.69 eV for Li₃As and P–Li nearest across (its joined cell's furthest atom, of Li, moved 1.40 Å; less sure, for charge in r²SCAN's own bands, a negative barrier and a rearranged joined cell)"], "bonding": "shortest distance across 2.51 Å (P–Li, the film's atom first); contacts within 1.17 times their covalent radii and 0.7 Å of both atoms' shortest: P–Li 8.0 per nm² at 2.51–2.67 Å, Th–As 5.3 per nm² at 3.08–3.51 Å, Th–Li 5.3 per nm² at 3.08–3.10 Å", "structure": {"cell_A": [[4.345, 0.0, 0.0], [0.0, 17.227, 0.0], [0.0, 0.0, 48.0]], "symbols": "Li Li Li As As Li Li Li Li Li Li As As Li Li Li Li Li Li As As Li Li Li Li Li Li As As Li Li Li Li Li Li As As Li Li Li Li Li Li As As Li Li Li Li Li Li As As Li Li Li Li Li Li As As Li Li Li Li Li Li As As Li Li Li Li Li Li As As Li Li Li Li Li Li As As Li Li Li Li Li Li As As Li Li Li Li Li Li As As Li Li Li Li Li Li As As Li Li Li Th P Th P Th P Th P Th P Th P Th P Th P Th P Th P Th P Th P Th P Th P Th P Th P", "substrate_atoms": 112, "positions_from_the_learned_potential_A": [[0.02, 2.14, 7.42], [0.0, 7.15, 7.76], [2.17, 4.77, 7.48], [2.17, 8.47, 8.35], [0.0, 4.48, 8.66], [2.17, 0.55, 9.34], [2.17, 6.31, 9.54], [4.34, 2.15, 10.03], [2.17, 3.85, 10.3], [2.17, 8.48, 11.05], [4.34, 5.5, 11.05], [2.17, 1.62, 11.62], [2.17, 6.15, 12.16], [4.34, 2.14, 12.7], [0.0, 7.87, 12.71], [2.17, 3.84, 13.27], [0.0, 5.56, 13.83], [2.17, 1.53, 14.39], [2.17, 7.27, 14.4], [0.0, 3.23, 14.96], [4.34, 7.81, 15.52], [2.17, 3.78, 16.09], [0.0, 0.9, 16.09], [4.34, 5.48, 16.66], [2.17, 7.21, 17.21], [4.34, 3.17, 17.78], [2.17, 0.3, 17.78], [2.17, 4.88, 18.34], [4.34, 0.84, 18.91], [4.34, 5.42, 19.47], [2.17, 2.55, 19.48], [2.17, 7.13, 20.04], [2.17, 0.24, 20.6], [2.17, 4.82, 21.16], [4.34, 1.94, 21.17], [0.0, 6.52, 21.73], [2.17, 2.49, 22.29], [2.17, 7.07, 22.86], [0.0, 4.19, 22.86], [2.17, 0.16, 23.42], [0.0, 1.88, 23.98], [4.34, 6.46, 24.55], [2.17, 3.58, 24.55], [2.11, 8.17, 25.15], [0.06, 4.11, 25.67], [2.23, 0.11, 26.26], [2.28, 5.84, 26.23], [0.1, 1.79, 26.73], [2.38, 3.5, 27.21], [2.27, 8.05, 27.84], [0.25, 5.11, 27.96], [2.6, 1.23, 28.59], [2.48, 5.8, 28.94], [0.49, 1.92, 29.52], [0.3, 7.39, 29.52], [2.44, 3.47, 29.76], [2.19, 10.75, 7.42], [2.17, 15.76, 7.76], [0.0, 13.39, 7.48], [0.0, 17.08, 8.35], [2.18, 13.09, 8.66], [0.0, 9.16, 9.34], [0.0, 14.92, 9.54], [2.17, 10.76, 10.03], [4.34, 12.47, 10.3], [0.0, 17.1, 11.05], [2.17, 14.11, 11.05], [0.0, 10.24, 11.62], [0.0, 14.76, 12.16], [2.17, 10.75, 12.7], [2.17, 16.49, 12.71], [4.34, 12.45, 13.27], [2.17, 14.18, 13.83], [4.34, 10.14, 14.39], [4.34, 15.88, 14.4], [2.17, 11.85, 14.96], [2.17, 16.43, 15.52], [4.34, 12.39, 16.09], [2.17, 9.52, 16.09], [2.17, 14.1, 16.66], [0.0, 15.82, 17.21], [2.17, 11.79, 17.78], [4.34, 8.91, 17.78], [0.0, 13.49, 18.34], [2.17, 9.46, 18.91], [2.17, 14.04, 19.47], [0.0, 11.16, 19.48], [4.34, 15.74, 20.04], [0.0, 8.85, 20.6], [4.34, 13.43, 21.16], [2.17, 10.55, 21.17], [2.17, 15.13, 21.73], [4.34, 11.1, 22.29], [4.34, 15.68, 22.86], [2.17, 12.8, 22.86], [4.34, 8.77, 23.42], [2.17, 10.49, 23.98], [2.17, 15.07, 24.55], [4.34, 12.2, 24.55], [0.06, 16.79, 25.15], [2.11, 12.73, 25.67], [4.27, 8.72, 26.26], [4.24, 14.45, 26.23], [2.06, 10.41, 26.74], [4.13, 12.11, 27.2], [4.24, 16.66, 27.85], [1.91, 13.72, 27.97], [3.91, 9.84, 28.59], [4.03, 14.41, 28.94], [1.67, 10.49, 29.54], [1.87, 16.0, 29.53], [4.08, 12.08, 29.76], [1.08, 11.93, 40.35], [3.26, 14.08, 40.58], [3.25, 14.09, 37.62], [1.08, 11.94, 37.63], [1.14, 11.94, 34.73], [3.29, 14.08, 34.73], [3.37, 14.17, 31.89], [1.26, 11.87, 31.73], [1.08, 7.63, 40.35], [3.26, 9.78, 40.58], [3.25, 9.79, 37.62], [1.08, 7.63, 37.63], [1.08, 7.63, 34.79], [3.28, 9.79, 34.75], [3.44, 9.72, 31.95], [1.08, 7.64, 31.88], [1.08, 3.32, 40.35], [3.26, 5.47, 40.58], [3.25, 5.48, 37.62], [1.08, 3.32, 37.63], [1.03, 3.32, 34.73], [3.22, 5.47, 34.73], [3.15, 5.56, 31.89], [0.92, 3.26, 31.73], [1.08, 16.24, 40.35], [3.26, 1.16, 40.58], [3.25, 1.17, 37.62], [1.08, 16.24, 37.63], [1.09, 16.24, 34.79], [3.23, 1.18, 34.74], [3.08, 1.1, 31.94], [1.1, 16.25, 31.89]], "relaxed_positions_A": [[0.02, 2.14, 7.42], [0.0, 7.15, 7.76], [2.17, 4.77, 7.48], [2.17, 8.47, 8.35], [0.0, 4.48, 8.66], [2.17, 0.55, 9.34], [2.17, 6.31, 9.54], [4.34, 2.15, 10.03], [2.17, 3.85, 10.3], [2.17, 8.48, 11.05], [4.34, 5.5, 11.05], [2.17, 1.62, 11.62], [2.17, 6.15, 12.16], [4.34, 2.14, 12.7], [0.0, 7.87, 12.71], [2.17, 3.84, 13.27], [0.0, 5.56, 13.83], [2.17, 1.53, 14.39], [2.17, 7.27, 14.4], [0.0, 3.23, 14.96], [4.34, 7.81, 15.52], [2.17, 3.78, 16.09], [0.0, 0.9, 16.09], [4.34, 5.48, 16.66], [2.17, 7.21, 17.21], [4.34, 3.17, 17.78], [2.17, 0.3, 17.78], [2.17, 4.88, 18.34], [4.34, 0.84, 18.91], [4.34, 5.42, 19.47], [2.17, 2.55, 19.48], [2.17, 7.13, 20.04], [2.17, 0.24, 20.6], [2.17, 4.82, 21.16], [4.34, 1.94, 21.17], [0.0, 6.52, 21.73], [2.17, 2.49, 22.29], [2.17, 7.07, 22.86], [0.0, 4.19, 22.86], [2.17, 0.16, 23.42], [0.0, 1.88, 23.98], [4.34, 6.46, 24.55], [2.17, 3.58, 24.55], [2.12, 8.17, 25.13], [0.06, 4.11, 25.66], [2.24, 0.09, 26.29], [2.28, 5.84, 26.27], [0.12, 1.79, 26.78], [2.37, 3.51, 27.22], [2.27, 8.06, 27.91], [0.24, 5.09, 28.01], [2.55, 1.24, 28.58], [2.45, 5.8, 28.97], [0.45, 1.87, 29.6], [0.3, 7.37, 29.58], [2.39, 3.46, 29.79], [2.19, 10.75, 7.42], [2.17, 15.76, 7.76], [0.0, 13.39, 7.48], [0.0, 17.08, 8.35], [2.18, 13.09, 8.66], [0.0, 9.16, 9.34], [0.0, 14.92, 9.54], [2.17, 10.76, 10.03], [4.34, 12.47, 10.3], [0.0, 17.1, 11.05], [2.17, 14.11, 11.05], [0.0, 10.24, 11.62], [0.0, 14.76, 12.16], [2.17, 10.75, 12.7], [2.17, 16.49, 12.71], [4.34, 12.45, 13.27], [2.17, 14.18, 13.83], [4.34, 10.14, 14.39], [4.34, 15.88, 14.4], [2.17, 11.85, 14.96], [2.17, 16.43, 15.52], [4.34, 12.39, 16.09], [2.17, 9.52, 16.09], [2.17, 14.1, 16.66], [0.0, 15.82, 17.21], [2.17, 11.79, 17.78], [4.34, 8.91, 17.78], [0.0, 13.49, 18.34], [2.17, 9.46, 18.91], [2.17, 14.04, 19.47], [0.0, 11.16, 19.48], [4.34, 15.74, 20.04], [0.0, 8.85, 20.6], [4.34, 13.43, 21.16], [2.17, 10.55, 21.17], [2.17, 15.13, 21.73], [4.34, 11.1, 22.29], [4.34, 15.68, 22.86], [2.17, 12.8, 22.86], [4.34, 8.77, 23.42], [2.17, 10.49, 23.98], [2.17, 15.07, 24.55], [4.34, 12.2, 24.55], [0.05, 16.78, 25.13], [2.11, 12.73, 25.66], [4.28, 8.7, 26.29], [4.23, 14.46, 26.27], [2.05, 10.41, 26.78], [4.14, 12.12, 27.22], [4.24, 16.67, 27.91], [1.93, 13.7, 28.01], [3.96, 9.85, 28.58], [4.06, 14.41, 28.97], [1.71, 10.46, 29.6], [1.87, 15.99, 29.58], [4.13, 12.08, 29.79], [1.09, 11.92, 40.43], [3.27, 14.07, 40.65], [3.26, 14.08, 37.7], [1.08, 11.93, 37.71], [1.13, 11.93, 34.81], [3.28, 14.07, 34.8], [3.35, 14.15, 31.95], [1.23, 11.87, 31.82], [1.09, 7.61, 40.43], [3.27, 9.77, 40.65], [3.26, 9.77, 37.7], [1.08, 7.62, 37.71], [1.08, 7.62, 34.86], [3.28, 9.78, 34.83], [3.43, 9.73, 32.05], [1.08, 7.65, 31.96], [1.09, 3.31, 40.43], [3.27, 5.46, 40.65], [3.26, 5.47, 37.7], [1.08, 3.31, 37.71], [1.04, 3.31, 34.81], [3.23, 5.46, 34.8], [3.16, 5.54, 31.95], [0.94, 3.25, 31.82], [1.09, 16.23, 40.43], [3.27, 1.15, 40.65], [3.26, 1.16, 37.7], [1.08, 16.23, 37.71], [1.08, 16.23, 34.86], [3.23, 1.17, 34.83], [3.08, 1.12, 32.05], [1.09, 16.26, 31.96]], "largest_force_eV_per_A": 0.025}, "notes_on_the_results": {"warnings": ["The Fermi level has reached r²SCAN's own conduction band, whose carriers hold it back, so the barriers are less sure. The edges are read just behind the relaxed atoms.", "A negative barrier's size isn't reliable, since the edges were corrected after the charge had settled, and the k-mesh misses the band's extremum. It means that there is little or no barrier, and that the other is about the gap."]}, "run_times": ["structure search with the learned potential PET-MAD and D3 (144 atoms): 264 s on 16 vCPUs (AMD EPYC).", "r²SCAN+rVV10 potentials and edges of a bulk crystal in our DFT code (8 atoms): 4 s on 16 vCPUs (AMD EPYC).", "HSE06 band edges of a bulk crystal in our DFT code (8 atoms): 6 s on 16 vCPUs (AMD EPYC).", "r²SCAN+rVV10 relaxation of a slab in our DFT code, 7 runs (32 to 144 atoms): 51 to 602 s each on 16 vCPUs (AMD EPYC).", "r²SCAN+rVV10 single point of a slab in our DFT code, 7 runs (32 to 144 atoms): 42 to 504 s each on 16 vCPUs (AMD EPYC)."]}